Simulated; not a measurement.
{"formula": "HfF4", "space_group": "P2_1/c", "property": "effective masses", "method": {"name": "r²SCAN without spin–orbit coupling or phonons, as the bare bands' conductivity masses, averaged over each edge's carriers at 300 K", "program": "The DFT code and BoltzTraP2 26.3.1", "known_error": "We have no test on bands as narrow as its holes', whose masses depend strongly on the functional, and whose real carriers often hop as small polarons, while in our tests the electrons' masses of 12 semiconductors were 8% off HSE06's."}, "notes": ["A carrier's mass is the harmonic mean over directions.", "The distance to the next band is the least at one k-point, among the states within 0.1 eV of the edge.", "Coordinates of k are in the reciprocal axes of the conventional cell.", "The remaining notes are on the crystal's structure and ground state.", "The gap of a halide in r²SCAN is typically 25 to 35% too narrow, by our tests."], "structure": {"cell": {"a": 5.556, "b": 5.564, "c": 7.927, "beta": 105.87}, "sites": [["Hf", "4e", 0.2117, 0.1664, 0.1704], ["F", "4e", 0.0056, 0.0396, 0.7086], ["F", "4e", 0.1415, 0.6578, 0.5212], ["F", "4e", 0.313, 0.2397, 0.452], ["F", "4e", 0.4823, 0.0432, 0.7348]], "relaxed_in": "r²SCAN", "starting_structure": "a guess, made by putting other elements into another crystal's structure, and relaxing or resizing it with learned potentials"}, "values": {"electron_mass_mₑ": 2.7, "electron_masses_by_direction_mₑ": {"along b": 2.1, "along a": 2.3, "normal to the ab plane": 5.1}, "electron_density_of_states_mass_mₑ": 2.8, "effective_density_of_conduction_states_at_300_K_per_cm3": 1.2e+20, "conduction_bottom_at": "Γ", "distance_to_the_next_conduction_band_eV": 0.06, "hole_mass_mₑ": 12, "hole_masses_by_direction_mₑ": {"at 16° from the normal to the ab plane": 6.5, "along b": 17, "at 16° from a": 26}, "hole_density_of_states_mass_mₑ": 27, "effective_density_of_valence_states_at_300_K_per_cm3": 3.5e+21, "valence_top_at": "zone-boundary point k = (0, 0.5, 0.5)", "distance_to_the_next_valence_band_eV": 0.0}, "ground_state": {"method": "r²SCAN", "program": "dft", "energy_above_hull_meV_per_atom": 0, "magnetic_order": "none"}, "notes_on_the_results": {"notes": ["Two bands meet at the valence top, to within 5 meV."]}, "run_times": {"this_property": ["r²SCAN single point with band energies, 5 runs (20 atoms, 40 k-points): from 9 s (bands at 73 k-points) to 26 s (bands at 320 k-points) on 16 vCPUs (AMD EPYC), summing to 86 s.", "r²SCAN single point with band energies (20 atoms, 40 k-points, bands at 1 k-point): 10 s on 4 vCPUs (AMD EPYC).", "BoltzTraP2, band interpolation and Boltzmann transport (20 atoms, 12 bands, 432 irreducible k-points): 9 s on 4 vCPUs (AMD EPYC).", "Together these used 24 vCPU-minutes."]}}